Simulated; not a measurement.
{"material": "amorphous Si₅₉Y₄₁ oxide", "family": "silicate, aluminate and oxynitride glasses", "design": {"Al": 0, "Mg": 0, "Sr": 0, "La": 0, "Y": 41, "Sc": 0, "Ta": 0, "Ti": 0, "nitrogen": 0}, "nominal_atomic_percent": {"Si": 21.11, "Y": 14.67, "O": 64.22}, "method": "One small cell of this glass, which a learned potential quenched from the melt. r²SCAN in the DFT code relaxed the atoms without spin, in a cell whose volume the potential had set, and HSE06 was run on the result. A gap lies between a cell's highest filled and lowest empty levels at Γ, so tail and defect states count. The formation energy is from the elements' crystals and O₂ and N₂ molecules, with no correction. The quench is many orders of magnitude faster than any real melt's, and the glass has no hydrogen or pores, so a deposited film may be denser or lighter. This composition may crystallise or unmix when it is really melted.", "check_against_measurements": "None of these values has been checked against measurements.", "atoms_in_the_cell": {"O": 52, "Si": 17, "Y": 12}, "shows_crystalline_order": false, "formation_energy_ev_per_atom": -3.271, "r2scan_gap_ev": 4.68, "hse06_gap_ev": 5.777, "relaxation": {"converged": true, "steps": 7, "energy_change_ev": -0.119, "largest_force_left_ev_per_angstrom": 0.05}, "structure_from_the_learned_potential": {"cubic_cell_side_angstrom": 10.396, "positions_angstrom": {"O": [[1.497, 7.991, 7.346], [9.503, 7.376, 8.319], [5.535, 1.044, 3.835], [6.826, 4.34, 7.156], [5.982, 5.863, 2.401], [3.582, 0.363, 6.36], [4.137, 7.061, 8.998], [0.26, 9.77, 8.93], [0.948, 5.771, 2.227], [5.902, 0.786, 0.609], [5.892, 2.126, 6.168], [7.254, 4.932, 0.166], [9.329, 9.471, 3.352], [4.36, 4.751, 0.101], [2.211, 5.163, 9.238], [5.722, 3.714, 3.95], [7.99, 9.743, 8.389], [2.052, 2.545, 7.025], [7.45, 8.143, 6.102], [3.682, 1.992, 0.717], [8.572, 1.89, 3.389], [9.614, 6.358, 5.281], [6.895, 5.995, 4.828], [0.203, 4.476, 6.823], [1.897, 6.104, 5.343], [0.598, 8.25, 1.582], [8.091, 4.397, 2.586], [8.946, 9.889, 0.86], [5.329, 8.908, 7.733], [8.081, 2.216, 0.924], [3.632, 2.472, 4.852], [6.888, 6.957, 8.608], [2.378, 3.496, 2.522], [4.258, 5.89, 4.274], [2.638, 7.601, 3.241], [2.907, 6.946, 0.832], [0.481, 2.74, 9.02], [9.774, 9.299, 6.481], [7.666, 0.173, 5.744], [10.308, 3.359, 1.835], [7.271, 2.217, 8.633], [3.802, 8.148, 5.525], [3.626, 10.388, 9.491], [8.227, 6.96, 1.698], [4.864, 2.947, 8.467], [1.524, 1.084, 4.82], [5.943, 8.324, 0.073], [0.804, 0.479, 2.087], [0.446, 4.204, 4.262], [6.346, 8.83, 3.343], [9.788, 1.891, 6.854], [3.856, 9.974, 1.762]], "Si": [[7.442, 5.535, 1.611], [8.142, 9.449, 6.809], [5.599, 7.842, 8.919], [4.305, 0.476, 0.45], [3.115, 6.956, 4.723], [5.733, 5.325, 3.976], [8.786, 2.972, 2.18], [1.713, 7.142, 1.953], [10.191, 9.657, 1.937], [2.675, 1.57, 5.839], [3.405, 5.916, 9.966], [5.272, 2.378, 4.707], [0.448, 2.954, 7.412], [0.464, 5.342, 5.435], [0.117, 8.583, 7.844], [0.987, 4.21, 2.712], [6.249, 2.915, 7.56]], "Y": [[9.709, 0.818, 4.939], [7.18, 0.364, 2.37], [9.121, 1.148, 9.297], [4.865, 8.006, 1.966], [5.53, 9.615, 5.474], [2.816, 3.116, 9.367], [7.991, 6.049, 6.946], [8.3, 8.048, 10.034], [6.04, 3.106, 0.003], [8.218, 7.581, 3.96], [3.158, 9.144, 7.805], [2.636, 1.395, 2.716]]}}, "structure_relaxed_by_dft": {"cubic_cell_side_angstrom": 10.396, "positions_angstrom": {"O": [[1.494, 7.975, 7.347], [9.48, 7.375, 8.286], [5.532, 1.049, 3.837], [6.782, 4.335, 7.126], [5.981, 5.862, 2.39], [3.574, 0.38, 6.366], [4.125, 7.049, 8.99], [0.223, 9.761, 8.924], [0.922, 5.777, 2.227], [5.895, 0.805, 0.63], [5.896, 2.078, 6.182], [7.245, 4.941, 0.171], [9.348, 9.472, 3.344], [4.332, 4.72, 0.074], [2.16, 5.189, 9.249], [5.755, 3.711, 3.972], [7.965, 9.761, 8.374], [2.051, 2.539, 7.029], [7.441, 8.141, 6.114], [3.644, 1.95, 0.704], [8.571, 1.91, 3.401], [9.639, 6.357, 5.284], [6.905, 5.997, 4.815], [0.207, 4.474, 6.831], [1.915, 6.091, 5.357], [0.613, 8.263, 1.566], [8.108, 4.426, 2.596], [8.949, 9.895, 0.861], [5.336, 8.889, 7.72], [8.068, 2.244, 0.952], [3.645, 2.502, 4.856], [6.886, 6.953, 8.62], [2.394, 3.533, 2.514], [4.266, 5.887, 4.257], [2.628, 7.584, 3.235], [2.914, 6.94, 0.834], [0.484, 2.738, 9.019], [9.772, 9.306, 6.478], [7.673, 0.164, 5.726], [10.32, 3.339, 1.864], [7.278, 2.241, 8.63], [3.803, 8.155, 5.492], [3.653, 10.258, 9.552], [8.225, 6.969, 1.704], [4.859, 2.947, 8.46], [1.53, 1.115, 4.804], [5.919, 8.314, 0.078], [0.8, 0.491, 2.07], [0.472, 4.202, 4.271], [6.352, 8.83, 3.365], [9.796, 1.893, 6.855], [3.884, 9.982, 1.816]], "Si": [[7.449, 5.547, 1.602], [8.149, 9.446, 6.802], [5.584, 7.828, 8.918], [4.304, 0.451, 0.471], [3.118, 6.945, 4.718], [5.748, 5.327, 3.961], [8.784, 2.992, 2.199], [1.711, 7.135, 1.94], [10.197, 9.663, 1.929], [2.682, 1.596, 5.832], [3.385, 5.91, 9.949], [5.28, 2.372, 4.726], [0.457, 2.953, 7.418], [0.477, 5.338, 5.447], [0.12, 8.567, 7.831], [0.995, 4.218, 2.717], [6.237, 2.908, 7.557]], "Y": [[9.721, 0.815, 4.946], [7.188, 0.388, 2.361], [9.142, 1.132, 9.281], [4.845, 8.006, 1.975], [5.536, 9.616, 5.481], [2.814, 3.144, 9.374], [7.967, 6.046, 6.94], [8.311, 8.052, 9.993], [6.045, 3.112, 10.391], [8.244, 7.583, 3.968], [3.154, 9.146, 7.808], [2.624, 1.421, 2.715]]}}, "run_times": ["a learned potential's quench at 7 K/ps in LAMMPS, 4 melts to a run, 4 runs (397 to 402 atoms): 2,798 to 2,908 s each on 4 vCPUs (Intel Xeon).", "a learned potential's quench of 6 small cells in LAMMPS (81 atoms): 306 s on 4 vCPUs (AMD EPYC).", "r²SCAN relaxation, 6 runs (81 atoms): 14 to 54 s each on 16 vCPUs (AMD EPYC, Intel Xeon).", "r²SCAN single point, 6 runs (81 atoms): 6 to 13 s each on 16 vCPUs (AMD EPYC, Intel Xeon).", "HSE06 single point, 6 runs (81 atoms): 14 to 21 s each on 16 vCPUs (AMD EPYC, Intel Xeon)."]}